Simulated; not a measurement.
{"property": "how strain changes a point defect's energies", "host": "3C-SiC", "formula": "SiC", "defect": "vanadium on a site of Si", "symbol": "V_Si", "method": "Plane-wave PAW DFT, in a supercell of 256 sites with one k-point away from Γ, Gaussian smearing of 0.01 eV and no symmetry, at 0 K and without vibrations, dispersion or spin–orbit coupling. Each charge starts from its own lowest site, structure and spin, which a search of many sites, rebonded shapes and random moves had found in r²SCAN and HSE06, without strain and with an older build. HSE06 relaxed the atoms to 0.005 eV/Å without strain, and to 0.01 at each strain of the series. DD-r²SCAN and r²SCAN each moved the atoms again, without strain. Each method has its own lattice and elastic constants, and its cutoff's middle is 390 eV in HSE06, 450 eV in DD-r²SCAN and 450 eV in r²SCAN. DD-r²SCAN is a dielectric-dependent global hybrid on r²SCAN, whose 15.3% of exact exchange is the inverse of r²SCAN's optical permittivity. G₀W₀ gives only the slope of the host's gap, on r²SCAN's orbitals and lattice and among 6×6×6 k-points. Each relaxed cell was searched for lower electronic states, with an open shell's net spin held. A strained one starts from the unstrained structure and magnetic order, so another form may come lower under strain. Dipoles come from the stress less the perfect supercell's, averaged over the defect's own symmetry. Charged formation energies have Kumagai and Oba's correction, with r²SCAN's static permittivity and its slope in the strain. Their dipoles take the band edge's own slope, in place of the program's estimated offset.", "known_error": "Against measurements, and as a share of their mean size, HSE06 missed the volumes of 12 dopants in Si, Ge, GaAs and diamond by 20% on average, the pressure shifts of 16 levels in Si, Ge, GaAs and InP by 19%, and the traceless dipoles of 6 defects in Si and diamond by 26%, with every clear sign right. Most of those levels' shifts are largely the band's own. No other host was checked, and so no oxide or nitride.", "definitions": "Strain and stress are positive in tension. The conventional cell's a lies along x and its b in the plane of x and y, and tensors are listed as xx, yy, zz, yz, xz and xy. The elastic dipole is minus the formation energy's slope in the strain, with the atoms' chemical potentials fixed. The relaxation volume is that energy's slope in the pressure, where 1 Å³ is 6.24 meV/GPa. It's the crystal's change of volume at a fixed number of sites. An atom's listed neighbours are only its nearest, and may leave out bonds that are over about a tenth longer. A charged defect's values depend on where its electrons go, and have the Fermi level tied to the valence band's top unless they name the conduction band. Where a strain splits either edge, dipoles and slopes take its mean, while the series takes the highest valence state and the lowest conduction one. Under biaxial strain the crystal is a film on the named plane with a free face, and under uniaxial stress a bar along the named direction with free sides, both by linear elasticity. Slopes are for the printed orientation under each equivalent plane or direction. The series takes at each sign the one that lowers the energy most, as if the defect could turn. Each charge is oriented and turned by itself, so the difference of two charges' printed slopes needn't be a level's.", "notes": [], "host_crystal": {"space_group": "F-43m", "a_b_c_Å": {"HSE06": [4.349, 4.349, 4.349], "DD-r²SCAN": [4.344, 4.344, 4.344], "r²SCAN": [4.357, 4.357, 4.357]}, "volume_per_atom_Å3": {"HSE06": 10.28, "DD-r²SCAN": 10.25, "r²SCAN": 10.34}, "bulk_modulus_GPa": {"HSE06": 232, "DD-r²SCAN": 235, "r²SCAN": 226}, "elastic_constants_in_HSE06_GPa": {"C11": 416, "C12": 140, "C44": 259}, "band_gap_eV": {"HSE06": 2.22, "DD-r²SCAN": 2.6, "r²SCAN": 1.72}, "gap_under_pressure_meV_per_GPa": {"HSE06": -2.6, "DD-r²SCAN": -1.9, "r²SCAN": -2.8, "G₀W₀": -0.7}, "dipole_to_add_per_unit_charge_for_the_conduction_band_in_HSE06_eV": [-0.6, -0.6, -0.6, 0.0, 0.0, 0.0]}, "states": [{"charge": 1, "net_spin_μB": 0, "structure_in_HSE06": {"point_group_within_0.04_Å": "-43m", "in_words": "One V has 4 C at 1.91 Å, and lies on a site of Si, which in the perfect crystal has 4 neighbours at a mean 1.88 Å.", "nearest_atoms_Å": ["V 0.00 0.00 0.00", "C 1.10 -1.10 -1.10", "C -1.10 1.10 -1.10", "C -1.10 -1.10 1.10", "C 1.10 1.10 1.10"]}, "Bader_charges_and_volumes_in_HSE06": "V +1.72 e and 8.2 Å³; the perfect host's C -2.86 e and 16.3 Å³; the perfect host's Si +2.86 e and 4.3 Å³", "elastic_dipole_eV": {"HSE06": [2.5, 2.5, 2.5, 0.0, 0.0, 0.0], "DD-r²SCAN": [2.7, 2.7, 2.7, 0.0, 0.0, 0.0], "r²SCAN": [3.0, 3.0, 3.0, 0.0, 0.0, 0.0]}, "relaxation_volume_Å3": {"HSE06": 1.7, "DD-r²SCAN": 1.9, "r²SCAN": 2.1}, "relaxation_volume_with_the_Fermi_level_at_the_conduction_band_Å3": {"HSE06": 1.3, "DD-r²SCAN": 1.6, "r²SCAN": 1.6}, "slopes_of_the_formation_energy": {"meV_per_%_of_biaxial_strain": {"(0 0 1), (0 1 0), (1 0 0)": {"HSE06": -33, "DD-r²SCAN": -37, "r²SCAN": -40}}, "meV_per_%_of_strain_under_uniaxial_stress": {"[1 1 0], [1 -1 0], [1 0 -1], [0 1 1], [0 1 -1], [1 0 1]": {"HSE06": -18, "DD-r²SCAN": -19, "r²SCAN": -21}}}}, {"charge": 0, "net_spin_μB": 1, "structure_in_HSE06": {"point_group_within_0.04_Å": "-42m", "in_words": "One V has 4 C at 1.96 Å, and lies on a site of Si, which in the perfect crystal has 4 neighbours at a mean 1.88 Å. The largest moments, in μB, are 0.94 on V.", "nearest_atoms_Å": ["V 0.00 0.00 0.00", "C 1.15 1.12 1.12", "C 1.15 -1.12 -1.12", "C -1.15 1.12 -1.12", "C -1.15 -1.12 1.12"]}, "Bader_charges_and_volumes_in_HSE06": "V +1.66 e and 8.6 Å³", "elastic_dipole_eV": {"HSE06": [7.1, 4.6, 4.6, 0.0, 0.0, 0.0], "DD-r²SCAN": [7.3, 4.8, 4.8, 0.0, 0.0, 0.0], "r²SCAN": [7.0, 4.5, 4.5, 0.0, 0.0, 0.0]}, "relaxation_volume_Å3": {"HSE06": 3.7, "DD-r²SCAN": 3.8, "r²SCAN": 3.8}, "slopes_of_the_formation_energy": {"meV_per_%_of_biaxial_strain": {"(0 0 1), (0 1 0)": {"HSE06": -86, "DD-r²SCAN": -90, "r²SCAN": -86}, "(1 0 0)": {"HSE06": -44, "DD-r²SCAN": -47, "r²SCAN": -45}}, "meV_per_%_of_strain_under_uniaxial_stress": {"[1 1 0], [1 -1 0], [1 0 -1], [1 0 1]": {"HSE06": -45, "DD-r²SCAN": -48, "r²SCAN": -46}, "[0 1 1], [0 1 -1]": {"HSE06": -23, "DD-r²SCAN": -25, "r²SCAN": -24}}}}, {"charge": -1, "net_spin_μB": 2, "structure_in_HSE06": {"point_group_within_0.04_Å": "-43m", "in_words": "One V has 4 C at 2.02 Å, and lies on a site of Si, which in the perfect crystal has 4 neighbours at a mean 1.88 Å. The largest moments, in μB, are 1.75 on V.", "nearest_atoms_Å": ["V 0.00 0.00 0.00", "C 1.16 1.16 1.16", "C 1.16 -1.16 -1.16", "C -1.16 1.16 -1.16", "C -1.16 -1.16 1.16"]}, "Bader_charges_and_volumes_in_HSE06": "V +1.51 e and 9.2 Å³", "elastic_dipole_eV": {"HSE06": [9.1, 9.1, 9.1, 0.0, 0.0, 0.0], "DD-r²SCAN": [9.4, 9.4, 9.4, 0.0, 0.0, 0.0], "r²SCAN": [8.4, 8.4, 8.4, 0.0, 0.0, 0.0]}, "relaxation_volume_Å3": {"HSE06": 6.3, "DD-r²SCAN": 6.4, "r²SCAN": 6.0}, "relaxation_volume_with_the_Fermi_level_at_the_conduction_band_Å3": {"HSE06": 6.7, "DD-r²SCAN": 6.7, "r²SCAN": 6.4}, "slopes_of_the_formation_energy": {"meV_per_%_of_biaxial_strain": {"(0 0 1), (0 1 0), (1 0 0)": {"HSE06": -121, "DD-r²SCAN": -127, "r²SCAN": -114}}, "meV_per_%_of_strain_under_uniaxial_stress": {"[1 1 0], [1 -1 0], [1 0 -1], [0 1 1], [0 1 -1], [1 0 1]": {"HSE06": -64, "DD-r²SCAN": -67, "r²SCAN": -61}}}}], "levels": [{"transition": "(+1/0)", "above_the_valence_band_eV": {"HSE06": 1.18, "DD-r²SCAN": 1.32, "r²SCAN": 1.07}, "growth_of_its_distance_from_the_valence_band_meV_per_GPa": {"HSE06": 12, "DD-r²SCAN": 12, "r²SCAN": 11}, "growth_of_its_distance_from_the_conduction_band_meV_per_GPa": {"HSE06": -15, "DD-r²SCAN": -14, "r²SCAN": -13}}, {"transition": "(0/-1)", "notes": ["In r²SCAN it lies outside the gap."], "above_the_valence_band_eV": {"HSE06": 2.09, "DD-r²SCAN": 2.18, "r²SCAN": 1.83}, "growth_of_its_distance_from_the_valence_band_meV_per_GPa": {"HSE06": 16, "DD-r²SCAN": 16, "r²SCAN": 14}, "growth_of_its_distance_from_the_conduction_band_meV_per_GPa": {"HSE06": -19, "DD-r²SCAN": -18, "r²SCAN": -16}}], "agreement_of_the_methods": "Each of the defect's volumes and slopes has 3 methods. Of the 17 that aren't close to zero, they agree on every sign, and their range is a median 10% of the largest size. They agree on the order of the charges' volumes.", "series_in_HSE06": {"hydrostatic_pressure": {"volume_change_%": [-1.5, 0.0, 1.5], "pressure_GPa": [3.59, 0.0, -3.38], "band_gap_eV": [2.214, 2.224, 2.232], "charge_+1": {"change_in_formation_energy_meV": [39, 0, -37], "the_same_at_the_conduction_band_meV": [29, 0, -29], "mean_distance_from_V_to_its_4_nearest_C_Å": [1.898, 1.907, 1.916]}, "charge_0": {"change_in_formation_energy_meV": [82, 0, -80], "mean_distance_from_V_to_its_4_nearest_C_Å": [1.949, 1.959, 1.968]}, "charge_-1": {"change_in_formation_energy_meV": [138, 0, -136], "mean_distance_from_V_to_its_4_nearest_C_Å": [2.006, 2.016, 2.027]}, "(+1/0)_above_the_valence_band_eV": [1.22, 1.177, 1.134], "(0/-1)_above_the_valence_band_eV": [2.146, 2.09, 2.034]}, "biaxial_strain_on_(0 0 1)_unless_another_is_named": {"strain_%": [-2.0, -1.0, 0.0, 1.0, 2.0], "stress_GPa": [-9.89, -4.78, 0.0, 4.47, 8.65], "volume_change_per_unit_strain": 1.33, "band_gap_eV": [2.02, 2.123, 2.224, 2.052, 1.89], "rise_of_the_valence_top_beyond_its_mean_slope_meV": [89, 42, 0, 77, 153], "what_spin–orbit_coupling_would_add_to_that_rise_meV": [-1, -1, 0, -5, -6], "charge_+1": {"change_in_formation_energy_meV": [134, 70, 0, 39, 67], "the_same_at_the_conduction_band_meV": [-69, -30, 0, -133, -266], "mean_distance_from_V_to_its_4_nearest_C_Å": [1.892, 1.9, 1.907, 1.915, 1.922]}, "charge_0": {"plane": ["(1 0 0)", "(1 0 0)", null, "(0 0 1)", "(0 0 1)"], "change_in_formation_energy_meV": [68, 39, 0, -94, -198], "mean_distance_from_V_to_its_4_nearest_C_Å": [1.943, 1.951, 1.959, 1.967, 1.976]}, "charge_-1": {"change_in_formation_energy_meV": [136, 75, 0, -203, -411], "mean_distance_from_V_to_its_4_nearest_C_Å": [1.998, 2.008, 2.016, 2.026, 2.035]}, "(+1/0)_above_the_valence_band_eV": [1.11, 1.145, 1.177, 1.044, 0.911], "(0/-1)_above_the_valence_band_eV": [2.158, 2.126, 2.09, 1.981, 1.878], "notes": ["At -2% and -1%, (0/-1) lies in the conduction band, so the charge -1 isn't stable in the gap there, though the supercell holds it."]}, "uniaxial_stress_along_[1 1 0]_unless_another_is_named": {"strain_%": [-1.0, 0.0, 1.0], "stress_GPa": [-5.02, 0.0, 4.76], "volume_change_per_unit_strain": 0.7, "band_gap_eV": [2.122, 2.224, 2.128], "rise_of_the_valence_top_beyond_its_mean_slope_meV": [70, 0, 40], "what_spin–orbit_coupling_would_add_to_that_rise_meV": [-6, 0, -4], "charge_+1": {"change_in_formation_energy_meV": [84, 0, 19], "the_same_at_the_conduction_band_meV": [-18, 0, -77], "mean_distance_from_V_to_its_4_nearest_C_Å": [1.903, 1.907, 1.911]}, "charge_0": {"direction": ["[0 1 1]", null, "[1 1 0]"], "change_in_formation_energy_meV": [19, 0, -49], "mean_distance_from_V_to_its_4_nearest_C_Å": [1.955, 1.959, 1.963]}, "charge_-1": {"change_in_formation_energy_meV": [-9, 0, -108], "mean_distance_from_V_to_its_4_nearest_C_Å": [2.012, 2.016, 2.021]}, "(+1/0)_above_the_valence_band_eV": [1.112, 1.177, 1.108], "(0/-1)_above_the_valence_band_eV": [2.062, 2.09, 2.032]}}, "run_times": ["HSE06 relaxation and search for lower states of the perfect supercell, in the DFT code (256 atoms): 32 s on one H200.", "HSE06 relaxation and search for lower states, in the DFT code, 3 runs (256 atoms): 31 to 53 s each on one H100.", "HSE06 relaxations and searches for lower states under strain of the perfect supercell, in the DFT code, 4 runs (256 atoms): 44 to 83 s each on one H200.", "HSE06 relaxations and searches for lower states under strain of the perfect supercell, in the DFT code (256 atoms): 48 s on one H100.", "HSE06 relaxations and searches for lower states under strain, in the DFT code, 3 runs (256 atoms): 186 to 331 s each on one H100.", "DD-r²SCAN relaxation and search for lower states of the perfect supercell, in the DFT code (256 atoms): 35 s on one H200.", "DD-r²SCAN relaxation and search for lower states, in the DFT code, 3 runs (256 atoms): 42 to 73 s each on one H100.", "r²SCAN relaxation and search for lower states of the perfect supercell, in the DFT code (256 atoms): 128 s on 8 vCPUs (AMD EPYC).", "r²SCAN relaxation and search for lower states, in the DFT code, 3 runs (256 atoms): 372 to 815 s each on 8 vCPUs (AMD EPYC 9755, Intel Xeon)."]}